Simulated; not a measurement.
{"series": "Wet etching by HO₂⁻, as an oxidant, with 3 further water molecules: Si–H, with H or NH₂ on the centre", "what_changes": "the number of NH₂ groups on the centre", "about": "These values are gathered from the members' own records, and the series may have further members that aren't given here. A pair of members is compared in the methods that have both. The methods disagree on it if two put it in opposite orders, each by more than any stated margin, and it's otherwise too close to tell if one is within that margin. Signs are counted likewise. A percentage is null where the mean size is within the margin. Agreement between methods doesn't show that they're right.", "quantities": [{"quantity": "the free-energy barrier at 25 °C, in kJ/mol, as the largest rise from the separate reactants, their complex or an intermediate", "methods_and_checks": ["Each cluster is a free molecule, whose name gives the bond that breaks after a dash, or as atoms 1 and 2 of its SMILES, and one step's rate isn't a film's etch rate. The functionals' values are def2-TZVPD single points by PySCF 2.15.1, in SMD water unless another continuum is named, on B3LYP-D4's structures, which a learned potential proposed, and with B3LYP-D4's vibrations. Any CCSD(T) is Psi4 1.11's DLPNO, with MP2's correction to the basis limit and ωB97M-V's solvation. The separate reactants are the cluster alone, and the etchant with its waters, each at 1 mol/L but for water, which is pure. Every method's barrier is along the path whose top is the lowest found by ωB97M-V, though it may start from a minimum beside that path, and every method's highest free energy is on that same path, which needn't be the lowest by the other methods. These calculations missed their check against measurements. ωB97M-V's barriers are 13 kJ/mol (17%) off on average for molecules in water, and order 49 of 53 clearly different pairs rightly, but its differences are about as far off as the measured ones are large. Against films' etch rates it's 27 kJ/mol (30%) off for Si, Ge and their compounds, and 44 (54%) too low for metals' oxides. It orders only 24 of 35 clear pairs of films rightly, and wrongly makes nitride faster than silica in dilute HF, and Ge slower than Si in H₂O₂.", "In our oxidations by peroxides, ωB97M-V is on average 14 kJ/mol (about 12% of the barrier) above CCSD(T) at 100 highest saddles whose O–O is over 1.7 Å, by up to 49, but on average level with it at 292 shorter ones. So a barrier with a long O–O is probably too high, and its choice between two mechanisms with unlike O–O lengths is unreliable.", "The products' complex is the lowest oxidised form that was found, which may lie further steps beyond the last saddle."]}, {"quantity": "the path's highest free energy above the separate reactants at 25 °C, in kJ/mol", "methods_and_checks": ["Each cluster is a free molecule, whose name gives the bond that breaks after a dash, or as atoms 1 and 2 of its SMILES, and one step's rate isn't a film's etch rate. The functionals' values are def2-TZVPD single points by PySCF 2.15.1, in SMD water unless another continuum is named, on B3LYP-D4's structures, which a learned potential proposed, and with B3LYP-D4's vibrations. Any CCSD(T) is Psi4 1.11's DLPNO, with MP2's correction to the basis limit and ωB97M-V's solvation. The separate reactants are the cluster alone, and the etchant with its waters, each at 1 mol/L but for water, which is pure. Every method's barrier is along the path whose top is the lowest found by ωB97M-V, though it may start from a minimum beside that path, and every method's highest free energy is on that same path, which needn't be the lowest by the other methods. These calculations missed their check against measurements. ωB97M-V's barriers are 13 kJ/mol (17%) off on average for molecules in water, and order 49 of 53 clearly different pairs rightly, but its differences are about as far off as the measured ones are large. Against films' etch rates it's 27 kJ/mol (30%) off for Si, Ge and their compounds, and 44 (54%) too low for metals' oxides. It orders only 24 of 35 clear pairs of films rightly, and wrongly makes nitride faster than silica in dilute HF, and Ge slower than Si in H₂O₂.", "In our oxidations by peroxides, ωB97M-V is on average 14 kJ/mol (about 12% of the barrier) above CCSD(T) at 100 highest saddles whose O–O is over 1.7 Å, by up to 49, but on average level with it at 292 shorter ones. So a barrier with a long O–O is probably too high, and its choice between two mechanisms with unlike O–O lengths is unreliable.", "The products' complex is the lowest oxidised form that was found, which may lie further steps beyond the last saddle."], "members": [{"member": "SiH₃–H", "ωB97M-V": 95.7, "PBE0-D3(BJ)": 79.9, "r²SCAN-D4": 48.9, "LC-ωPBE-D3(BJ)": 118.3, "CCSD(T)": 83.9, "ωB97M-V in C-PCM": 88.5}, {"member": "SiH₂(NH₂)–H", "ωB97M-V": 65.5, "PBE0-D3(BJ)": 53.6, "r²SCAN-D4": 37.6, "LC-ωPBE-D3(BJ)": 90.4, "CCSD(T)": 52.2, "ωB97M-V in C-PCM": 63.0}, {"member": "SiH(NH₂)₂–H", "ωB97M-V": 75.1, "LC-ωPBE-D3(BJ)": 92.3}, {"member": "Si(NH₂)₃–H", "ωB97M-V": 82.6, "PBE0-D3(BJ)": 62.0, "r²SCAN-D4": 45.6, "LC-ωPBE-D3(BJ)": 104.4, "CCSD(T)": 64.2}]}]}